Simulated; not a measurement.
{"material": "Fd-3m Ca₂Ta₂O₇(100) on P6₃mc CdSe(11-20)", "family": "junctions of semiconductors and insulators", "design": {"substrate": "CdSe", "film": "Ca2Ta2O7", "fit": 1}, "method": "One abrupt interface between two stoichiometric slabs in vacuum, at 0 K, with the film strained to the substrate. Indices are on the axes of each space group's standard setting. Each crystal was relaxed beforehand in r²SCAN+rVV10 in VASP. The learned potential PET-MAD ranked its faces and endings, and with D3 chose the arrangement, and but for magnetic metals and some other magnets set the film's thinning and inner displacements and each slab's far face, which DFT holds as they are. r²SCAN+rVV10 in our DFT code (PAW, 480 eV, dipole correction) relaxed up to 6 Å on each side of the interface, and the same atoms of each slab alone, for up to three pairs of endings. The values are those of the pair with the highest work of separation less the cost of its two cuts, which is the potential's less what the bare slabs gain in DFT. Band edges are those of the unstrained bulk crystals in HSE06, plus any spin–orbit shift from r²SCAN in VASP, lined up by the atoms' potentials in each slab's middle, and followed to the interface along any field there.", "check_against_measurements": {"summary": "The valence offsets were compared with published measurements on 103 pairs, whatever face was measured, and the conduction offsets on 40, many of them derived from measured gaps. They were 0.91 and 0.93 eV off (root mean square). Half of the valence offsets were within 0.38 eV, but 19 missed by over 1 eV, and the worst by 3.9 eV. Sorted afterwards, those with a face that is said to be made neutral by a partly filled plane, or with a warning of a field, did no better than predicting no change, and those with a gap of over 6 eV were about 1.2 eV off. The work and the dipole are unchecked. About a fifth of the library was added after this comparison: most of its magnets, ordered alloys and semimetals, every crystal of over 24 atoms, and those with Pr, Nd or a noble gas.", "properties": {"valence offset": {"bar": "missed, with a mean error in a change of 0.92 eV, against a bar of 0.35 and 1.76 for predicting no change", "least_change_taken_as_resolved": "0.95 eV"}, "conduction offset": {"bar": "missed, with a mean error in a change of 0.70 eV, against a bar of 0.35 and 1.42 for predicting no change", "least_change_taken_as_resolved": "0.95 eV"}}}, "known_limit": "Our DFT code often warns that a k-mesh, which is shifted off Γ, lacks the crystal's symmetry. For 107 bulk crystals with that warning, the HSE06 gaps were within 0.1 eV of VASP's. Its effect on the slabs is untested.", "warnings": ["Nothing tests how far the two crystals would react in time, or whether this interface could be grown. Other faces, endings or oxygen contents can give very different values."], "caution": "Some of these results are doubtful; see the notes after them.", "substrate": {"formula": "CdSe", "space_group": "P6_3mc", "lattice_lengths_A": [4.328, 4.328, 7.049], "face": "(11-20)", "cells_in_the_ending": 1, "outer_planes_before_relaxing": "Cd₂Se₂, Cd₂Se₂ at 2.2 Å", "on_the_relaxed_bare_face": "each element's outermost atom lies at a depth of 0.0 Å for Se and 0.7 Å for Cd", "hse06_gap_eV": 1.46, "r2scan_rvv10_gap_without_spin_orbit_coupling_eV": 1.08, "spin_orbit_coupling_included": true, "bare_ionisation_energy_eV": 6.15, "bare_electron_affinity_eV": 4.69}, "film": {"formula": "Ca2Ta2O7", "space_group": "Fd-3m", "lattice_lengths_A": [10.412, 10.412, 10.412], "face": "(100)", "cells_in_the_ending": 1, "outer_planes_before_relaxing": "O, CaTa at 1.3 Å, O at 2.0 Å, O₄ at 2.6 Å (the cut goes through a plane of O₅, and leaves it partly filled, with O)", "on_the_relaxed_bare_face": "each element's outermost atom lies at a depth of 0.0 Å for O, 0.9 Å for Ca and 0.9 Å for Ta", "note": "The lattice lengths are the unstrained crystal's, and the bare levels the strained film's.", "hse06_gap_eV": 3.71, "r2scan_rvv10_gap_without_spin_orbit_coupling_eV": 2.78, "spin_orbit_coupling_included": true, "bare_ionisation_energy_eV": 7.65, "bare_electron_affinity_eV": 3.94}, "fit": "1 cell of Ca₂Ta₂O₇(100) on 1 of CdSe(11-20), with [01-1] along [0001], in 52.8 Å² and 121 atoms; the film is strained by +1.8% and −4.3% in the plane and +0.9% along its normal", "values": {"valence_offset_eV": -1.36, "conduction_offset_eV": 0.89, "work_of_separation_J_per_m2": 0.84, "shortest_distance_across_A": 2.26, "interface_dipole_eV": 0.14, "alignment": "straddling (type I), with the lower conduction edge in CdSe and the higher valence edge in CdSe"}, "standard_errors": {}, "definitions": {"valence_offset_eV": "The film's valence edge less the substrate's.", "conduction_offset_eV": "The film's conduction edge less the substrate's.", "work_of_separation_J_per_m2": "The energy to part the interface into two relaxed slabs, with the film still strained.", "shortest_distance_across_A": "The shortest distance between an atom of the substrate and one of the film.", "interface_dipole_eV": "How far joining raises the film's levels against the substrate's, from where a common vacuum level puts them."}, "search": ["the learned potential PET-MAD, with D3's dispersion, relaxed 32 placings, and has a work of separation of 0.86 J/m² for this one", "CdSe ends, before relaxing and in one cell of its face, in Cd₂Se₂, Cd₂Se₂ at 2.2 Å", "Ca₂Ta₂O₇ ends, before relaxing and in one cell of its face, in O, CaTa at 1.3 Å, O at 2.0 Å, O₄ at 2.6 Å (the cut goes through a plane of O₅, and leaves it partly filled, with O)"], "other_endings": [], "bonding": "shortest distance across 2.26 Å (O–Cd, the film's atom first); contacts within 1.17 times their covalent radii and 0.7 Å of both atoms' shortest: O–Cd 3.8 per nm² at 2.26–2.29 Å, Ta–Se 1.9 per nm² at 2.79 Å, Ca–Se 1.9 per nm² at 3.12 Å", "structure": {"cell_A": [[7.049, 0.0, 0.0], [0.0, 7.497, 0.0], [0.0, 0.0, 57.6]], "symbols": "Cd Cd Se Se Cd Cd Se Se Cd Cd Se Se Cd Cd Se Se Cd Cd Se Se Cd Cd Se Se Cd Cd Se Se Cd Cd Se Se Cd Cd Se Se Cd Cd Se Se Cd Cd Se Se O Ca Ta O O O O O O Ca Ca Ta Ta O O O O O O O Ca Ca Ta Ta O O O O O O O Ca Ca Ta Ta O O O O O O O Ca Ca Ta Ta O O O O O O O Ca Ca Ta Ta O O O O O O O Ca Ca Ta Ta O O O O O O Ca Ta O", "substrate_atoms": 44, "positions_from_the_learned_potential_A": [[6.67, 4.56, 7.89], [3.14, 2.93, 7.89], [4.26, 5.13, 7.19], [0.74, 2.36, 7.19], [7.03, 1.24, 9.43], [3.5, 6.25, 9.43], [4.35, 1.27, 9.53], [0.82, 6.22, 9.53], [7.02, 4.98, 11.71], [3.49, 2.51, 11.71], [4.36, 5.01, 11.64], [0.84, 2.48, 11.64], [7.05, 1.25, 13.83], [3.52, 6.25, 13.83], [4.39, 1.25, 13.83], [0.87, 6.25, 13.83], [7.05, 5.0, 15.99], [3.52, 2.5, 15.99], [4.39, 5.0, 15.99], [0.87, 2.5, 15.99], [7.05, 1.25, 18.16], [3.52, 6.25, 18.16], [4.39, 1.25, 18.16], [0.87, 6.25, 18.16], [7.05, 5.0, 20.32], [3.52, 2.5, 20.32], [4.39, 5.0, 20.32], [0.87, 2.5, 20.32], [7.05, 1.25, 22.48], [3.52, 6.25, 22.48], [4.39, 1.25, 22.48], [0.87, 6.25, 22.48], [7.01, 5.0, 24.62], [3.54, 2.5, 24.65], [4.37, 5.01, 24.67], [0.88, 2.53, 24.62], [0.06, 1.38, 26.85], [3.53, 6.23, 26.89], [4.43, 1.24, 26.79], [0.87, 6.33, 26.69], [0.11, 4.99, 28.81], [3.35, 2.45, 28.87], [4.35, 4.97, 29.1], [0.73, 2.5, 29.13], [5.27, 3.38, 50.41], [5.34, 5.54, 49.1], [5.21, 2.24, 49.01], [3.57, 1.64, 48.63], [3.81, 5.98, 47.81], [5.44, 3.6, 47.74], [6.38, 0.74, 48.45], [1.36, 3.56, 47.87], [6.92, 5.87, 47.31], [3.32, 0.3, 46.7], [3.36, 4.11, 46.66], [0.09, 3.93, 46.69], [6.81, 0.16, 46.63], [6.96, 2.07, 45.98], [3.39, 2.18, 45.39], [5.43, 7.41, 45.43], [1.28, 4.45, 45.26], [1.27, 7.32, 45.5], [5.6, 4.47, 45.25], [3.38, 5.96, 44.79], [1.65, 2.2, 44.03], [5.16, 2.18, 44.07], [5.15, 5.84, 44.07], [1.63, 5.94, 44.01], [6.91, 5.95, 43.27], [6.91, 2.2, 42.69], [4.77, 4.51, 42.74], [2.01, 7.39, 42.74], [2.02, 4.51, 42.74], [4.76, 7.39, 42.74], [3.39, 2.2, 42.11], [6.91, 4.08, 41.42], [6.91, 0.33, 41.42], [3.39, 0.33, 41.42], [3.39, 4.08, 41.41], [3.39, 5.95, 40.72], [6.91, 5.95, 40.14], [2.01, 3.64, 40.09], [4.77, 0.76, 40.09], [4.77, 3.65, 40.09], [2.02, 0.76, 40.09], [6.91, 2.2, 39.56], [5.15, 5.95, 38.79], [1.63, 5.95, 38.79], [1.63, 2.2, 38.79], [5.15, 2.2, 38.79], [3.39, 2.2, 38.02], [3.39, 5.95, 37.44], [1.24, 0.77, 37.48], [5.53, 3.64, 37.48], [5.54, 0.76, 37.49], [1.24, 3.65, 37.49], [6.92, 5.95, 36.86], [3.35, 0.32, 36.17], [3.35, 4.08, 36.16], [6.94, 4.07, 36.15], [6.97, 0.31, 36.19], [6.91, 2.2, 35.52], [3.26, 2.19, 34.88], [5.46, 0.06, 34.82], [1.24, 4.44, 34.8], [1.23, 7.39, 34.87], [5.52, 4.4, 34.74], [3.42, 5.9, 34.5], [1.46, 1.99, 33.53], [5.17, 2.25, 33.84], [5.2, 6.05, 33.72], [1.73, 5.88, 33.48], [6.94, 5.86, 32.94], [6.64, 1.71, 32.4], [2.17, 0.01, 32.4], [2.43, 4.96, 32.04], [4.63, 6.48, 32.02], [3.84, 0.65, 30.14], [6.36, 0.31, 30.87], [2.91, 6.69, 30.8], [1.24, 6.58, 29.97]], "relaxed_positions_A": [[6.67, 4.56, 7.89], [3.14, 2.93, 7.89], [4.26, 5.13, 7.19], [0.74, 2.36, 7.19], [7.03, 1.24, 9.43], [3.5, 6.25, 9.43], [4.35, 1.27, 9.53], [0.82, 6.22, 9.53], [7.02, 4.98, 11.71], [3.49, 2.51, 11.71], [4.36, 5.01, 11.64], [0.84, 2.48, 11.64], [7.05, 1.25, 13.83], [3.52, 6.25, 13.83], [4.39, 1.25, 13.83], [0.87, 6.25, 13.83], [7.05, 5.0, 15.99], [3.52, 2.5, 15.99], [4.39, 5.0, 15.99], [0.87, 2.5, 15.99], [7.05, 1.25, 18.16], [3.52, 6.25, 18.16], [4.39, 1.25, 18.16], [0.87, 6.25, 18.16], [7.05, 5.0, 20.32], [3.52, 2.5, 20.32], [4.39, 5.0, 20.32], [0.87, 2.5, 20.32], [7.05, 1.25, 22.48], [3.52, 6.25, 22.48], [4.39, 1.25, 22.48], [0.87, 6.25, 22.48], [7.01, 5.0, 24.61], [3.52, 2.5, 24.64], [4.37, 5.01, 24.68], [0.87, 2.52, 24.63], [0.04, 1.36, 26.85], [3.53, 6.22, 26.89], [4.41, 1.24, 26.78], [0.86, 6.32, 26.7], [0.09, 4.97, 28.81], [3.33, 2.46, 28.86], [4.34, 4.98, 29.13], [0.72, 2.49, 29.14], [5.27, 3.37, 50.42], [5.34, 5.53, 49.12], [5.21, 2.24, 49.03], [3.56, 1.64, 48.65], [3.8, 5.98, 47.82], [5.44, 3.6, 47.75], [6.38, 0.74, 48.47], [1.36, 3.56, 47.88], [6.91, 5.87, 47.32], [3.31, 0.3, 46.71], [3.36, 4.1, 46.68], [0.09, 3.93, 46.7], [6.81, 0.16, 46.64], [6.95, 2.06, 46.0], [3.38, 2.18, 45.41], [5.43, 7.4, 45.45], [1.28, 4.45, 45.28], [1.27, 7.32, 45.51], [5.6, 4.47, 45.26], [3.38, 5.96, 44.81], [1.65, 2.2, 44.04], [5.16, 2.17, 44.09], [5.15, 5.84, 44.08], [1.63, 5.93, 44.03], [6.91, 5.94, 43.29], [6.91, 2.2, 42.71], [4.77, 4.51, 42.75], [2.01, 7.38, 42.75], [2.02, 4.5, 42.76], [4.76, 7.39, 42.76], [3.39, 2.2, 42.13], [6.91, 4.08, 41.43], [6.91, 0.33, 41.43], [3.39, 0.32, 41.43], [3.39, 4.07, 41.43], [3.39, 5.95, 40.74], [6.91, 5.95, 40.16], [2.01, 3.64, 40.11], [4.77, 0.76, 40.11], [4.76, 3.64, 40.1], [2.01, 0.76, 40.1], [6.91, 2.2, 39.58], [5.15, 5.94, 38.8], [1.63, 5.95, 38.8], [1.63, 2.2, 38.8], [5.15, 2.2, 38.8], [3.39, 2.19, 38.03], [3.39, 5.95, 37.45], [1.24, 0.76, 37.5], [5.53, 3.63, 37.5], [5.54, 0.76, 37.5], [1.24, 3.64, 37.5], [6.91, 5.95, 36.87], [3.35, 0.31, 36.18], [3.34, 4.08, 36.17], [6.94, 4.08, 36.16], [6.97, 0.32, 36.19], [6.92, 2.2, 35.53], [3.26, 2.18, 34.9], [5.47, 0.05, 34.84], [1.24, 4.44, 34.82], [1.23, 7.38, 34.89], [5.52, 4.41, 34.77], [3.42, 5.9, 34.51], [1.46, 1.96, 33.55], [5.17, 2.25, 33.84], [5.2, 6.06, 33.73], [1.73, 5.87, 33.48], [6.94, 5.85, 32.95], [6.63, 1.66, 32.44], [2.17, 0.0, 32.42], [2.44, 4.96, 32.04], [4.63, 6.51, 32.03], [3.82, 0.65, 30.13], [6.35, 0.32, 30.87], [2.9, 6.69, 30.8], [1.23, 6.58, 29.99]], "largest_force_eV_per_A": 0.009}, "notes_on_the_results": {"warnings": ["Ca₂Ta₂O₇'s bare levels, and so the dipole, are those of its partly filled plane, and may be far from a real surface's. So may the line-up, where the crystals hardly bond.", "The joined cell has rearranged, moving an atom of O in Ca₂Ta₂O₇ by 2.2 Å, and another search could end elsewhere.", "Alone, the slab of Ca₂Ta₂O₇ has rearranged, moving an atom of O by 2.6 Å, much as in the joined cell. Its bare levels are that slab's, and the work is measured against it."]}, "run_times": ["structure search with the learned potential PET-MAD and D3 (121 atoms): 542 s on 16 vCPUs (AMD EPYC).", "r²SCAN+rVV10 potentials and edges of a bulk crystal in our DFT code, 2 runs (4 to 22 atoms): 6 to 8 s each on 16 vCPUs (AMD EPYC).", "HSE06 band edges of a bulk crystal in our DFT code (4 atoms): 26 s on 16 vCPUs (Intel Xeon).", "HSE06 band edges of a bulk crystal in our DFT code (22 atoms): 15 s on 60 vCPUs (Intel Xeon).", "r²SCAN+rVV10 relaxation of a slab in our DFT code, 3 runs (44 to 121 atoms): 25 to 264 s each on 16 vCPUs (AMD EPYC, Intel Xeon).", "r²SCAN+rVV10 single point of a slab in our DFT code, 3 runs (44 to 121 atoms): 52 to 280 s each on 16 vCPUs (AMD EPYC, Intel Xeon)."]}